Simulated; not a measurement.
{"formula": "HfRhAl2", "space_group": "Cmcm", "property": "orbital make-up of the electronic states", "method": {"name": "r²SCAN, with Löwdin's projections of the states", "program": "our DFT code", "known_error": "In our tests on 61 crystals, our DFT code and VASP agreed within 0.05 eV on a centre and 1 point on a share nine times in ten, but another choice of orbitals often changes a share by 10 to 60% of itself, and typically moves a centre by 0.1 eV, or by 0.3 for an early metal's d and 0.7 for a metal's p."}, "notes": ["Our DFT code projects the states on free atoms' orbitals, made orthogonal by Löwdin's method, and our own script averages over energy, so counts and shares are approximate.", "A shell's centre is the mean energy of the middle 80% of its filled states, over all its element's atoms, and its marks are the means around their 10% and 90% points. Its count includes its share of the bonds, so a formally empty shell has one too.", "Energies are from the Fermi level, and states are counted down to −12 eV, or −17 for Hf 5d and Al 3p. A shell may have gaps between its marks, so its centre is a mean and needn't be a level. Weight in a distant band can pull a mark far out, and the centre too.", "Densities of states are of both spins, and are converged to about 5%, except beside narrow peaks and in dips. Those at the Fermi level are averaged over about 0.1 eV, so beside a steep edge they take in its tail.", "The rest of the states lies in shells that aren't named, such as most elements' outer s, or in no orbital, as between the atoms. Most metals' empty p shells aren't projected on, so their neighbours' counts and shares take in part of that weight.", "These states are calculated without spin–orbit coupling, which would split Hf 5d."], "values": {"filled_shells": {"Hf 5d": {"electrons_per_atom": 2.9, "centre_eV": -2.3, "lower_mark_eV": -5.7, "upper_mark_eV": -0.3}, "Rh 4d": {"electrons_per_atom": 8.4, "centre_eV": -3.04, "lower_mark_eV": -4.8, "upper_mark_eV": -1.3}, "Al 3p": {"electrons_per_atom": 2.2, "centre_eV": -3.22, "lower_mark_eV": -6.8, "upper_mark_eV": -0.5}}, "states_at_the_fermi_level_per_eV_per_atom": 0.46, "mean_states_per_eV_per_atom_in_ranges_from_the_fermi_level": {"−1.5 to 0 eV": 0.64, "−0.3 to 0 eV": 0.59, "0 to 0.3 eV": 0.33, "0 to 1.5 eV": 0.41}, "shares_at_the_fermi_level_percent": {"Hf 5d": 46, "Al 3p": 27, "Rh 4d": 19, "the rest": 8}, "states_at_the_fermi_level_per_eV_per_atom_of_its_element": {"Hf 5d": 0.84, "Rh 4d": 0.35, "Al 3p": 0.24}}, "structure": {"cell": {"a": 4.135, "b": 9.616, "c": 6.659}, "sites": [["Hf", "4c", 0, 0.0719, 0.25], ["Rh", "4c", 0, 0.7921, 0.25], ["Al", "8f", 0, 0.3614, 0.0503]], "relaxed_in": "r²SCAN", "starting_structure": "a guess, made by putting other elements into a known structure and scaling its cell"}, "ground_state": {"method": "r²SCAN", "program": "our DFT code", "energy_above_hull_meV_per_atom": 54, "magnetic_order": "none"}, "notes_on_the_results": {"notes": ["Within 1.5 eV of the Fermi level the density of states, per eV and atom and averaged over about 0.1 eV, is highest (0.85) at +1.35 eV. Within 1.5 eV of the Fermi level it is lowest (0.21) at +0.45 eV."]}, "run_times": {"this_property": ["Our DFT code, r²SCAN single point with density of states (8 atoms, 486 k-points, 2,890-point k-mesh for the density of states): 24 s on 16 vCPUs (AMD EPYC)."]}}